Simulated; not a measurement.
{"series": "Paramagnetic pairs with Sc on a site of Al in wurtzite AlN, at the charge 0", "what_changes": "its partner (a small v is a vacancy)", "about": "These values are gathered from the members' own records, and the series may have further members that aren't given here. A pair of members is compared in the methods that have both. The methods disagree on it if two put it in opposite orders, each by more than any stated margin, and it's otherwise too close to tell if one is within that margin. Signs are counted likewise. A percentage is null where the mean size is within the margin. Agreement between methods doesn't show that they're right.", "quantities": [{"quantity": "the principal hyperfine coupling of ²⁷Al, for the shell and along the axis where it's largest in HSE06, in MHz", "methods_and_checks": ["These are calculated by DFT in VASP, in HSE06, a dielectric-dependent PBE0, r²SCAN and PBEsol, all at HSE06's static structure, with no spin–orbit coupling. Even in the hybrids, a small isotropic part can be off by tens of per cent or more for that reason, as each record's tests on radicals show. Each cell has one k-point. For the same spin density a coupling goes as 1/S. Against measured couplings, HSE06's median error in size was 7% for nuclei other than transition-metal guests' own, which passed our check, and 39% for those, which missed it: d³ and d⁵ ions were too small, and the d⁷ and d⁸ ions of Co, Ni and Cu too large."], "members": [{"member": "Be_Al, S = 1/2", "HSE06": -29.2, "DD-PBE0": -29.0, "r²SCAN": -28.8, "PBEsol": -22.6}, {"member": "C_N, S = 1/2", "HSE06": -28.5, "DD-PBE0": -28.2, "r²SCAN": -30.4, "PBEsol": -23.3}, {"member": "Ca_Al, S = 1/2", "HSE06": -29.9, "DD-PBE0": -29.8, "r²SCAN": -27.5, "PBEsol": -19.8}, {"member": "Ge_Al, S = 1/2", "note": "never the lowest charge. In PBEsol this coupling differs between the one k-point and a mesh by 19% of the larger.", "HSE06": 36.0, "DD-PBE0": 36.2, "r²SCAN": 37.0, "PBEsol": 40.0}, {"member": "H_i, S = 1/2", "note": "never the lowest charge. In PBEsol this coupling differs between the one k-point and a mesh by 11% of the larger.", "HSE06": 30.0, "DD-PBE0": 30.4, "r²SCAN": 32.5, "PBEsol": 32.6}, {"member": "Hf_Al, S = 1/2", "note": "In PBEsol this coupling differs between the one k-point and a mesh by 25% of the larger.", "HSE06": 21.0, "DD-PBE0": 21.1, "r²SCAN": 22.1, "PBEsol": 25.3}, {"member": "Li_Al, S = 1", "HSE06": -14.2, "DD-PBE0": -14.1, "r²SCAN": -13.7, "PBEsol": -10.8}, {"member": "Mg_Al, S = 1/2", "HSE06": -27.2, "DD-PBE0": -27.0, "r²SCAN": -23.3, "PBEsol": -16.0}, {"member": "N_i, S = 1/2", "HSE06": 53.0, "DD-PBE0": 53.7, "r²SCAN": 55.3, "PBEsol": 59.2}, {"member": "O_N, S = 1/2", "HSE06": 138.0, "DD-PBE0": 139.0, "r²SCAN": 147.0, "PBEsol": 149.0}, {"member": "S_N, S = 1/2", "note": "In PBEsol this coupling differs between the one k-point and a mesh by 22% of the larger.", "HSE06": 59.6, "DD-PBE0": 60.0, "r²SCAN": 69.7, "PBEsol": 71.1}, {"member": "Si_Al, S = 1/2", "HSE06": 58.2, "DD-PBE0": 58.9, "r²SCAN": 65.2, "PBEsol": 64.7}, {"member": "Ti_Al, S = 1/2", "note": "the PAW file's error in its metal's a is large", "HSE06": 27.4, "DD-PBE0": 27.9, "r²SCAN": 32.0, "PBEsol": 37.1}, {"member": "Zr_Al, S = 1/2", "note": "a small coupling of Zr is rough; the PAW file's error in its metal's a is large. In PBEsol this coupling differs between the one k-point and a mesh by 23% of the larger.", "HSE06": 17.7, "DD-PBE0": 17.8, "r²SCAN": 18.7, "PBEsol": 20.8}, {"member": "v_Al, S = 3/2", "note": "another state is close", "HSE06": -9.49, "DD-PBE0": -9.43, "r²SCAN": -9.52, "PBEsol": -8.23}, {"member": "v_N, S = 1/2", "HSE06": 225.0, "DD-PBE0": 225.0, "r²SCAN": 241.0, "PBEsol": 215.0}], "agreement": {"margin": 1.0, "all methods": {"on_each_member's_sign": {"agree": 16, "disagree": 0}, "on_each_pair's_order": {"agree": 116, "disagree": 2, "too_close_to_tell": 2}}, "DD-PBE0 against HSE06": {"on_each_member's_sign": {"agree": 16, "disagree": 0}, "on_each_pair's_order": {"agree": 118, "disagree": 0, "too_close_to_tell": 2}, "mean_difference": 0.316, "mean_absolute_difference_as_percent_of_the_mean_size": 0.6, "mean_absolute_difference_in_changes_between_members_as_percent_of_their_mean_size": 0.4}, "r²SCAN against HSE06": {"on_each_member's_sign": {"agree": 16, "disagree": 0}, "on_each_pair's_order": {"agree": 116, "disagree": 1, "too_close_to_tell": 3}, "mean_difference": 3.74, "mean_absolute_difference_as_percent_of_the_mean_size": 7.9, "mean_absolute_difference_in_changes_between_members_as_percent_of_their_mean_size": 7.0}, "PBEsol against HSE06": {"on_each_member's_sign": {"agree": 16, "disagree": 0}, "on_each_pair's_order": {"agree": 116, "disagree": 2, "too_close_to_tell": 2}, "mean_difference": 5.42, "mean_absolute_difference_as_percent_of_the_mean_size": 13.3, "mean_absolute_difference_in_changes_between_members_as_percent_of_their_mean_size": 7.9}}}, {"quantity": "the principal hyperfine coupling of ¹⁴N, for the shell and along the axis where it's largest in HSE06, in MHz", "methods_and_checks": ["These are calculated by DFT in VASP, in HSE06, a dielectric-dependent PBE0, r²SCAN and PBEsol, all at HSE06's static structure, with no spin–orbit coupling. Even in the hybrids, a small isotropic part can be off by tens of per cent or more for that reason, as each record's tests on radicals show. Each cell has one k-point. For the same spin density a coupling goes as 1/S. Against measured couplings, HSE06's median error in size was 7% for nuclei other than transition-metal guests' own, which passed our check, and 39% for those, which missed it: d³ and d⁵ ions were too small, and the d⁷ and d⁸ ions of Co, Ni and Cu too large."], "members": [{"member": "Be_Al, S = 1/2", "HSE06": 93.9, "DD-PBE0": 93.3, "r²SCAN": 113.0, "PBEsol": 72.0}, {"member": "C_N, S = 1/2", "HSE06": 11.1, "DD-PBE0": 11.1, "r²SCAN": 12.6, "PBEsol": 10.7}, {"member": "Ca_Al, S = 1/2", "HSE06": 94.7, "DD-PBE0": 93.9, "r²SCAN": 109.0, "PBEsol": 65.7}, {"member": "Ge_Al, S = 1/2", "note": "never the lowest charge", "HSE06": 61.0, "DD-PBE0": 61.1, "r²SCAN": 66.3, "PBEsol": 62.3}, {"member": "H_i, S = 1/2", "note": "never the lowest charge", "HSE06": 19.7, "DD-PBE0": 19.6, "r²SCAN": 21.7, "PBEsol": 17.1}, {"member": "Hf_Al, S = 1/2", "note": "In PBEsol this coupling differs between the one k-point and a mesh by 17% of the larger.", "HSE06": 12.1, "DD-PBE0": 12.1, "r²SCAN": 13.9, "PBEsol": 12.6}, {"member": "Li_Al, S = 1", "HSE06": 44.3, "DD-PBE0": 43.9, "r²SCAN": 51.7, "PBEsol": 31.9}, {"member": "Mg_Al, S = 1/2", "HSE06": 78.1, "DD-PBE0": 77.2, "r²SCAN": 82.8, "PBEsol": 46.7}, {"member": "N_i, S = 1/2", "HSE06": 61.0, "DD-PBE0": 60.4, "r²SCAN": 71.2, "PBEsol": 51.2}, {"member": "O_N, S = 1/2", "note": "In PBEsol this coupling differs between the one k-point and a mesh by 11% of the larger.", "HSE06": 37.0, "DD-PBE0": 37.1, "r²SCAN": 40.0, "PBEsol": 39.4}, {"member": "S_N, S = 1/2", "note": "In PBEsol this coupling differs between the one k-point and a mesh by 52% of the larger.", "HSE06": 3.99, "DD-PBE0": 3.99, "r²SCAN": 5.68, "PBEsol": 8.71}, {"member": "Si_Al, S = 1/2", "note": "In PBEsol this coupling differs between the one k-point and a mesh by 10% of the larger.", "HSE06": 40.1, "DD-PBE0": 40.2, "r²SCAN": 43.3, "PBEsol": 43.0}, {"member": "Ti_Al, S = 1/2", "note": "the PAW file's error in its metal's a is large", "HSE06": -4.72, "DD-PBE0": -4.7, "r²SCAN": -3.53, "PBEsol": -5.28}, {"member": "Zr_Al, S = 1/2", "note": "a small coupling of Zr is rough; the PAW file's error in its metal's a is large. In PBEsol this coupling differs between the one k-point and a mesh by 14% of the larger.", "HSE06": 13.7, "DD-PBE0": 13.6, "r²SCAN": 15.7, "PBEsol": 13.6}, {"member": "v_Al, S = 3/2", "note": "another state is close", "HSE06": 33.4, "DD-PBE0": 33.1, "r²SCAN": 39.5, "PBEsol": 27.1}, {"member": "v_N, S = 1/2", "HSE06": 24.6, "DD-PBE0": 24.5, "r²SCAN": 27.0, "PBEsol": 23.3}], "agreement": {"margin": 1.0, "all methods": {"on_each_member's_sign": {"agree": 16, "disagree": 0}, "on_each_pair's_order": {"agree": 111, "disagree": 5, "too_close_to_tell": 4}}, "DD-PBE0 against HSE06": {"on_each_member's_sign": {"agree": 16, "disagree": 0}, "on_each_pair's_order": {"agree": 117, "disagree": 0, "too_close_to_tell": 3}, "mean_difference": -0.224, "mean_absolute_difference_as_percent_of_the_mean_size": 0.7, "mean_absolute_difference_in_changes_between_members_as_percent_of_their_mean_size": 1.0}, "r²SCAN against HSE06": {"on_each_member's_sign": {"agree": 16, "disagree": 0}, "on_each_pair's_order": {"agree": 116, "disagree": 0, "too_close_to_tell": 4}, "mean_difference": 5.37, "mean_absolute_difference_as_percent_of_the_mean_size": 13.6, "mean_absolute_difference_in_changes_between_members_as_percent_of_their_mean_size": 14.5}, "PBEsol against HSE06": {"on_each_member's_sign": {"agree": 16, "disagree": 0}, "on_each_pair's_order": {"agree": 112, "disagree": 4, "too_close_to_tell": 4}, "mean_difference": -6.5, "mean_absolute_difference_as_percent_of_the_mean_size": 20.1, "mean_absolute_difference_in_changes_between_members_as_percent_of_their_mean_size": 33.6}}}]}